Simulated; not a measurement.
{"material": "P6₃/mmc MnTe(10-12) on P2₁ AsS₂(100)", "family": "junctions of semiconductors and insulators", "design": {"substrate": "AsS2", "film": "MnTe", "fit": 1}, "method": "One abrupt interface between two stoichiometric slabs in vacuum, at 0 K, with the film strained to the substrate. Indices are on the axes of each space group's standard setting. Each crystal was relaxed beforehand in r²SCAN+rVV10 in VASP. The learned potential PET-MAD ranked its faces and endings, and with D3 chose the arrangement, and but for magnetic metals and some other magnets set the film's thinning and inner displacements and each slab's far face, which DFT holds as they are. r²SCAN+rVV10 in our DFT code (PAW, 480 eV, dipole correction) relaxed up to 6 Å on each side of the interface, and the same atoms of each slab alone, for up to three pairs of endings. The values are those of the pair with the highest work of separation less the cost of its two cuts, which is the potential's less what the bare slabs gain in DFT. Band edges are those of the unstrained bulk crystals in HSE06, plus any spin–orbit shift from r²SCAN in VASP, lined up by the atoms' potentials in each slab's middle, and followed to the interface along any field there.", "check_against_measurements": {"summary": "The valence offsets were compared with published measurements on 103 pairs, whatever face was measured, and the conduction offsets on 40, many of them derived from measured gaps. They were 0.91 and 0.93 eV off (root mean square). Half of the valence offsets were within 0.38 eV, but 19 missed by over 1 eV, and the worst by 3.9 eV. Sorted afterwards, those with a face that is said to be made neutral by a partly filled plane, or with a warning of a field, did no better than predicting no change, and those with a gap of over 6 eV were about 1.2 eV off. The work and the dipole are unchecked. About a fifth of the library was added after this comparison: most of its magnets, ordered alloys and semimetals, every crystal of over 24 atoms, and those with Pr, Nd or a noble gas.", "properties": {"valence offset": {"bar": "missed, with a mean error in a change of 0.92 eV, against a bar of 0.35 and 1.76 for predicting no change", "least_change_taken_as_resolved": "0.95 eV"}, "conduction offset": {"bar": "missed, with a mean error in a change of 0.70 eV, against a bar of 0.35 and 1.42 for predicting no change", "least_change_taken_as_resolved": "0.95 eV"}}}, "warnings": ["HSE06 can miss a magnet's gap by over 1 eV. It makes those of iron(III)'s and chromium(III)'s oxides too wide, and those of manganese(II)'s compounds too narrow.", "Nothing tests how far the two crystals would react in time, or whether this interface could be grown. Other faces, endings or oxygen contents can give very different values."], "caution": "Some of these results are doubtful; see the notes after them.", "substrate": {"formula": "AsS2", "space_group": "P2_1", "lattice_lengths_A": [7.142, 9.996, 7.942], "face": "(100)", "cells_in_the_ending": 1, "outer_planes_before_relaxing": "As, S₂ at 1.5 Å, S₂ at 1.9 Å, AsS₂ at 2.3 Å", "on_the_relaxed_bare_face": "each element's outermost atom lies at a depth of 0.0 Å for As and 0.8 Å for S", "hse06_gap_eV": 2.05, "r2scan_rvv10_gap_without_spin_orbit_coupling_eV": 1.44, "spin_orbit_coupling_included": true, "bare_ionisation_energy_eV": 5.92, "bare_electron_affinity_eV": 3.87}, "film": {"formula": "MnTe", "space_group": "P6_3/mmc", "lattice_lengths_A": [4.113, 4.113, 6.571], "face": "(10-12)", "cells_in_the_ending": 1, "outer_planes_before_relaxing": "Te, Mn₂ at 0.4 Å, Te at 0.8 Å, Te at 2.4 Å", "on_the_relaxed_bare_face": "each element's outermost atom lies at a depth of 0.0 Å for Te and 0.6 Å for Mn", "space_group_note": "The group is that without the spins. The cell was relaxed in a magnetic order of lower symmetry.", "note": "The lattice lengths are the unstrained crystal's, and the bare levels the strained film's.", "hse06_gap_eV": 1.07, "r2scan_rvv10_gap_without_spin_orbit_coupling_eV": 0.75, "spin_orbit_coupling_included": true, "bare_ionisation_energy_eV": 4.57, "bare_electron_affinity_eV": 3.51}, "fit": "2 cells of MnTe(10-12) on 1 of AsS₂(100), with [1-210] along [001], in 79.4 Å² and 176 atoms; the film is strained by +3.1% and −3.4% in the plane and +0.2% along its normal", "values": {"valence_offset_eV": 1.26, "conduction_offset_eV": 0.27, "work_of_separation_J_per_m2": 0.62, "shortest_distance_across_A": 2.44, "interface_dipole_eV": -0.09, "alignment": "staggered (type II), with the lower conduction edge in AsS₂ and the higher valence edge in MnTe"}, "standard_errors": {}, "definitions": {"valence_offset_eV": "The film's valence edge less the substrate's.", "conduction_offset_eV": "The film's conduction edge less the substrate's.", "work_of_separation_J_per_m2": "The energy to part the interface into two relaxed slabs, with the film still strained.", "shortest_distance_across_A": "The shortest distance between an atom of the substrate and one of the film.", "interface_dipole_eV": "How far joining raises the film's levels against the substrate's, from where a common vacuum level puts them."}, "search": ["the learned potential PET-MAD, with D3's dispersion, relaxed 32 placings, and has a work of separation of 0.58 J/m² for this one", "AsS₂ ends, before relaxing and in one cell of its face, in As, S₂ at 1.5 Å, S₂ at 1.9 Å, AsS₂ at 2.3 Å", "MnTe ends, before relaxing and in one cell of its face, in Te, Mn₂ at 0.4 Å, Te at 0.8 Å, Te at 2.4 Å", "the potential has no spin, and was given Mg in place of Mn"], "other_endings": [], "bonding": "shortest distance across 2.44 Å (Mn–S, the film's atom first); contacts within 1.17 times their covalent radii and 0.7 Å of both atoms' shortest: Mn–S 5.0 per nm² at 2.44–2.68 Å, Te–As 2.5 per nm² at 2.83–2.95 Å", "magnetism": ["bulk MnTe is antiferromagnetic, with 4.3 µB on Mn, which came lowest from 6 collinear starts in VASP's r²SCAN before it was relaxed, by 33 meV for each magnetic atom; longer and non-collinear orders weren't tried, and the real crystal's may differ", "in our DFT code's spheres, which differ from VASP's, its magnetic atoms nearest the interface have 4.1 to 4.3 µB on Mn, against 4.3 to 4.4 µB on Mn at the bare face; inside the slab they have 4.3 to 4.4 µB on Mn", "MnTe's cells are counted as magnetic ones, and its slab's moments needn't cancel", "MnTe's spin–orbit shifts are for one arbitrary direction of its spins", "with spins started as in the bulk, the joined cell has 0.0 µB, and its parts 0.0"], "moments_of_the_structures_atoms_bohr_magnetons": [-0.0, 0.0, 0.0, -0.0, -0.0, 0.0, -0.0, 0.0, -0.0, 0.0, 0.0, -0.0, -0.0, 0.0, -0.0, 0.0, -0.0, -0.0, 0.0, -0.0, -0.0, 0.0, 0.0, 0.0, -0.0, 0.0, -0.0, -0.0, -0.0, -0.0, -0.0, 0.0, 0.0, -0.0, 0.0, -0.0, 0.0, -0.0, -0.0, -0.0, 0.0, -0.0, -0.0, -0.0, -0.0, 0.0, 0.0, -0.0, 0.0, 0.0, -0.0, 0.0, 0.0, -0.0, 0.0, -0.0, 0.0, 0.0, 0.0, -0.0, -0.0, -0.0, -0.0, -0.0, 0.0, -0.0, -0.0, -0.0, 0.0, 0.0, 0.0, -0.0, -0.0, -0.0, -0.0, 0.0, 0.0, -0.0, -0.0, -0.0, 0.0, 0.0, -0.0, -0.0, 0.0, -0.0, -0.0, -0.01, 0.0, -0.0, 0.01, -0.01, -0.0, 0.0, 0.01, 0.02, -0.03, 4.38, -4.44, -0.0, 0.02, 4.45, -4.4, -0.01, 0.0, 4.35, -4.36, 0.0, 0.0, 4.34, -4.35, -0.0, 0.0, 4.34, -4.35, 0.0, -0.0, 4.34, -4.35, 0.0, -0.0, 4.34, -4.33, -0.0, 0.0, 4.31, -4.34, 0.0, -0.01, 4.3, -4.38, 0.01, 0.0, 4.14, -4.25, -0.01, -0.03, 4.38, -4.44, -0.0, 0.02, 4.45, -4.4, -0.01, 0.0, 4.35, -4.36, 0.0, 0.0, 4.34, -4.35, -0.0, 0.0, 4.34, -4.35, -0.0, -0.0, 4.34, -4.35, 0.0, -0.0, 4.34, -4.34, -0.0, 0.0, 4.31, -4.34, 0.0, 0.0, 4.35, -4.34, 0.0, 0.01, 4.17, -4.31, -0.01], "structure": {"cell_A": [[7.942, 0.0, 0.0], [0.0, 9.996, 0.0], [0.0, 0.0, 67.2]], "symbols": "As S S S S S As S As S S As As S S As S As S S S S S As As S S S S S As S As S S As As S S As S As S S S S S As As S S S S S As S As S S As As S S As S As S S S S S As As S S S S S As S As S S As As S S As S As S S S S S As Te Mn Mn Te Te Mn Mn Te Te Mn Mn Te Te Mn Mn Te Te Mn Mn Te Te Mn Mn Te Te Mn Mn Te Te Mn Mn Te Te Mn Mn Te Te Mn Mn Te Te Mn Mn Te Te Mn Mn Te Te Mn Mn Te Te Mn Mn Te Te Mn Mn Te Te Mn Mn Te Te Mn Mn Te Te Mn Mn Te Te Mn Mn Te Te Mn Mn Te", "substrate_atoms": 96, "positions_from_the_learned_potential_A": [[3.02, 2.95, 7.6], [4.97, 2.15, 8.57], [1.28, 2.42, 9.03], [3.28, 5.03, 8.41], [6.81, 5.02, 8.76], [4.74, 0.19, 9.07], [6.96, 7.23, 9.25], [1.32, 0.41, 9.37], [4.92, 4.83, 10.06], [5.08, 7.08, 10.51], [0.79, 7.19, 10.7], [3.14, 0.03, 10.77], [0.93, 5.04, 11.31], [3.22, 2.14, 11.53], [6.78, 2.11, 11.53], [7.02, 9.88, 11.88], [2.78, 5.27, 12.67], [4.99, 2.12, 13.01], [7.2, 4.97, 12.94], [5.2, 9.89, 13.29], [0.87, 9.88, 13.3], [2.76, 7.08, 13.61], [7.15, 6.78, 13.85], [0.97, 2.05, 13.89], [1.08, 7.04, 15.22], [2.84, 1.79, 15.26], [7.23, 2.08, 15.49], [1.18, 4.88, 15.8], [4.8, 4.89, 15.81], [2.79, 9.94, 16.12], [5.02, 7.11, 16.15], [7.18, 0.23, 16.35], [2.98, 4.86, 17.24], [3.21, 7.08, 17.63], [6.79, 7.11, 17.64], [1.08, 9.95, 17.73], [6.91, 4.95, 18.22], [1.2, 2.11, 18.32], [4.78, 2.08, 18.33], [5.02, 9.86, 18.72], [0.81, 5.23, 19.61], [2.98, 2.12, 19.81], [5.21, 4.94, 19.84], [3.2, 9.89, 20.15], [6.82, 9.88, 20.16], [0.76, 7.08, 20.47], [5.16, 6.78, 20.7], [6.92, 2.05, 20.74], [7.02, 7.04, 22.07], [0.84, 1.79, 22.11], [5.23, 2.08, 22.35], [7.12, 4.88, 22.66], [2.8, 4.89, 22.66], [0.79, 9.94, 22.98], [3.02, 7.11, 23.0], [5.18, 0.23, 23.2], [0.98, 4.86, 24.09], [1.22, 7.08, 24.48], [4.79, 7.11, 24.49], [7.03, 9.95, 24.59], [4.91, 4.95, 25.08], [7.15, 2.11, 25.18], [2.78, 2.08, 25.19], [3.02, 9.86, 25.58], [6.76, 5.23, 26.47], [0.98, 2.12, 26.67], [3.21, 4.94, 26.69], [1.2, 9.89, 27.01], [4.82, 9.88, 27.01], [6.71, 7.08, 27.32], [3.16, 6.78, 27.56], [4.92, 2.05, 27.6], [5.02, 7.04, 28.93], [6.78, 1.79, 28.97], [3.23, 2.08, 29.21], [5.14, 4.89, 29.51], [0.84, 4.94, 29.49], [6.71, 9.95, 29.86], [0.99, 7.16, 29.84], [3.17, 0.23, 30.08], [6.97, 4.85, 30.91], [7.17, 7.06, 31.33], [2.74, 7.26, 31.4], [5.0, 9.99, 31.45], [2.94, 5.1, 31.88], [5.06, 2.13, 32.07], [0.78, 1.9, 32.31], [0.76, 9.76, 32.94], [4.86, 5.24, 33.13], [6.79, 2.34, 33.56], [1.46, 4.84, 33.63], [6.83, 0.15, 34.28], [2.66, 9.83, 34.31], [4.78, 6.73, 34.55], [0.77, 6.59, 34.49], [2.61, 7.85, 35.48], [6.67, 2.73, 59.6], [6.67, 9.91, 58.81], [4.69, 4.64, 58.96], [6.68, 7.0, 58.84], [0.72, 0.21, 56.9], [4.69, 7.24, 56.63], [6.67, 2.38, 56.68], [4.69, 4.37, 56.11], [6.68, 7.55, 54.41], [6.68, 4.61, 54.02], [4.69, 9.61, 54.01], [6.68, 1.67, 53.62], [0.72, 4.85, 51.99], [4.69, 1.91, 51.6], [6.68, 6.91, 51.59], [4.69, 8.96, 51.2], [6.68, 2.15, 49.57], [6.68, 9.21, 49.17], [4.69, 4.21, 49.17], [6.68, 6.26, 48.78], [0.72, 9.45, 47.15], [4.69, 6.51, 46.75], [6.68, 1.51, 46.75], [4.69, 3.56, 46.36], [6.68, 6.75, 44.73], [6.68, 3.81, 44.33], [4.69, 8.8, 44.33], [6.68, 0.86, 43.94], [0.72, 4.05, 42.31], [4.69, 1.11, 41.91], [6.68, 6.1, 41.91], [4.67, 8.15, 41.49], [6.68, 1.33, 39.83], [6.63, 8.42, 39.45], [4.7, 3.34, 39.17], [6.65, 5.51, 38.92], [0.68, 8.77, 37.32], [4.74, 5.66, 36.81], [6.71, 0.97, 36.82], [4.71, 2.87, 36.27], [2.7, 2.73, 59.6], [2.7, 9.91, 58.81], [0.72, 4.64, 58.96], [2.71, 7.0, 58.84], [4.69, 0.21, 56.9], [0.72, 7.24, 56.63], [2.7, 2.38, 56.68], [0.72, 4.37, 56.11], [2.71, 7.55, 54.41], [2.71, 4.61, 54.02], [0.72, 9.61, 54.01], [2.71, 1.67, 53.62], [4.69, 4.85, 51.99], [0.72, 1.91, 51.6], [2.7, 6.91, 51.59], [0.72, 8.96, 51.2], [2.71, 2.15, 49.57], [2.71, 9.21, 49.17], [0.72, 4.21, 49.17], [2.71, 6.26, 48.78], [4.69, 9.45, 47.15], [0.72, 6.51, 46.75], [2.7, 1.51, 46.75], [0.72, 3.56, 46.36], [2.71, 6.75, 44.73], [2.71, 3.81, 44.33], [0.72, 8.8, 44.33], [2.71, 0.86, 43.94], [4.69, 4.05, 42.31], [0.72, 1.11, 41.91], [2.7, 6.1, 41.91], [0.73, 8.16, 41.46], [2.72, 1.38, 39.82], [2.74, 8.51, 39.33], [0.72, 3.38, 39.29], [2.73, 5.56, 38.83], [4.75, 8.83, 37.27], [0.66, 5.7, 36.91], [2.7, 1.0, 36.77], [0.72, 2.9, 36.47]], "relaxed_positions_A": [[3.02, 2.95, 7.6], [4.97, 2.15, 8.57], [1.28, 2.42, 9.03], [3.28, 5.03, 8.41], [6.81, 5.02, 8.76], [4.74, 0.19, 9.07], [6.96, 7.23, 9.25], [1.32, 0.41, 9.37], [4.92, 4.83, 10.06], [5.08, 7.08, 10.51], [0.79, 7.19, 10.7], [3.14, 0.03, 10.77], [0.93, 5.04, 11.31], [3.22, 2.14, 11.53], [6.78, 2.11, 11.53], [7.02, 9.88, 11.88], [2.78, 5.27, 12.67], [4.99, 2.12, 13.01], [7.2, 4.97, 12.94], [5.2, 9.89, 13.29], [0.87, 9.88, 13.3], [2.76, 7.08, 13.61], [7.15, 6.78, 13.85], [0.97, 2.05, 13.89], [1.08, 7.04, 15.22], [2.84, 1.79, 15.26], [7.23, 2.08, 15.49], [1.18, 4.88, 15.8], [4.8, 4.89, 15.81], [2.79, 9.94, 16.12], [5.02, 7.11, 16.15], [7.18, 0.23, 16.35], [2.98, 4.86, 17.24], [3.21, 7.08, 17.63], [6.79, 7.11, 17.64], [1.08, 9.95, 17.73], [6.91, 4.95, 18.22], [1.2, 2.11, 18.32], [4.78, 2.08, 18.33], [5.02, 9.86, 18.72], [0.81, 5.23, 19.61], [2.98, 2.12, 19.81], [5.21, 4.94, 19.84], [3.2, 9.89, 20.15], [6.82, 9.88, 20.16], [0.76, 7.08, 20.47], [5.16, 6.78, 20.7], [6.92, 2.05, 20.74], [7.02, 7.04, 22.07], [0.84, 1.79, 22.11], [5.23, 2.08, 22.35], [7.12, 4.88, 22.66], [2.8, 4.89, 22.66], [0.79, 9.94, 22.98], [3.02, 7.11, 23.0], [5.18, 0.23, 23.2], [0.98, 4.86, 24.09], [1.22, 7.08, 24.48], [4.79, 7.11, 24.49], [7.03, 9.95, 24.59], [4.91, 4.95, 25.08], [7.15, 2.11, 25.18], [2.78, 2.08, 25.19], [3.02, 9.86, 25.58], [6.76, 5.23, 26.47], [0.98, 2.12, 26.67], [3.21, 4.94, 26.69], [1.2, 9.89, 27.01], [4.82, 9.88, 27.01], [6.71, 7.08, 27.32], [3.16, 6.78, 27.56], [4.92, 2.05, 27.6], [5.02, 7.04, 28.93], [6.78, 1.79, 28.97], [3.23, 2.08, 29.21], [5.13, 4.88, 29.5], [0.83, 4.95, 29.5], [6.72, 9.95, 29.88], [1.01, 7.17, 29.88], [3.18, 0.23, 30.09], [6.94, 4.86, 30.92], [7.14, 7.07, 31.34], [2.75, 7.24, 31.44], [5.01, 10.0, 31.46], [2.93, 5.07, 31.97], [5.04, 2.14, 32.1], [0.79, 1.91, 32.32], [0.77, 9.78, 32.99], [4.86, 5.22, 33.21], [6.8, 2.35, 33.58], [1.34, 4.83, 33.6], [6.83, 0.18, 34.34], [2.65, 9.85, 34.37], [4.93, 6.7, 34.67], [0.68, 6.54, 34.58], [2.63, 7.82, 35.51], [6.68, 2.78, 59.38], [6.68, 9.96, 58.59], [4.69, 4.7, 58.74], [6.68, 7.06, 58.62], [0.72, 0.27, 56.68], [4.7, 7.3, 56.41], [6.68, 2.44, 56.46], [4.7, 4.43, 55.89], [6.68, 7.61, 54.19], [6.68, 4.67, 53.8], [4.69, 9.66, 53.8], [6.68, 1.72, 53.4], [0.72, 4.91, 51.77], [4.69, 1.97, 51.38], [6.68, 6.96, 51.38], [4.69, 9.02, 50.98], [6.68, 2.21, 49.35], [6.68, 9.26, 48.96], [4.69, 4.26, 48.96], [6.68, 6.32, 48.56], [0.72, 9.5, 46.93], [4.69, 6.56, 46.54], [6.68, 1.56, 46.54], [4.69, 3.62, 46.14], [6.68, 6.8, 44.51], [6.68, 3.86, 44.12], [4.69, 8.86, 44.11], [6.68, 0.92, 43.72], [0.72, 4.1, 42.09], [4.69, 1.16, 41.7], [6.68, 6.16, 41.69], [4.67, 8.19, 41.34], [6.68, 1.36, 39.71], [6.64, 8.45, 39.38], [4.7, 3.39, 39.12], [6.65, 5.53, 38.83], [0.68, 8.78, 37.32], [4.75, 5.51, 36.79], [6.7, 0.94, 36.84], [4.7, 2.82, 36.28], [2.71, 2.78, 59.38], [2.71, 9.96, 58.59], [0.72, 4.7, 58.74], [2.71, 7.06, 58.62], [4.69, 0.27, 56.68], [0.73, 7.3, 56.41], [2.71, 2.44, 56.46], [0.72, 4.43, 55.89], [2.71, 7.61, 54.19], [2.71, 4.67, 53.8], [0.72, 9.66, 53.8], [2.71, 1.72, 53.4], [4.69, 4.91, 51.77], [0.72, 1.97, 51.38], [2.71, 6.96, 51.38], [0.72, 9.02, 50.98], [2.71, 2.21, 49.35], [2.71, 9.26, 48.96], [0.72, 4.26, 48.96], [2.71, 6.32, 48.56], [4.69, 9.5, 46.93], [0.72, 6.56, 46.54], [2.71, 1.56, 46.54], [0.72, 3.62, 46.14], [2.71, 6.8, 44.51], [2.71, 3.86, 44.12], [0.72, 8.86, 44.11], [2.71, 0.92, 43.72], [4.69, 4.1, 42.09], [0.72, 1.16, 41.7], [2.71, 6.16, 41.69], [0.73, 8.19, 41.32], [2.72, 1.42, 39.7], [2.74, 8.54, 39.27], [0.73, 3.42, 39.23], [2.73, 5.58, 38.74], [4.75, 8.86, 37.27], [0.66, 5.57, 36.89], [2.7, 0.98, 36.81], [0.72, 2.87, 36.48]], "largest_force_eV_per_A": 0.062}, "notes_on_the_results": {"warnings": ["The crystals have begun to react or mix, and the values include that. These atoms have lost at least half of their shortest bonds to their own crystal, and are bonded to the other: 1 S of AsS₂ (from As to Mn)."]}, "run_times": ["structure search with the learned potential PET-MAD and D3 (176 atoms): 462 s on 16 vCPUs (AMD EPYC).", "r²SCAN+rVV10 potentials and edges of a bulk crystal in our DFT code, 2 runs (4 to 24 atoms): 6 to 21 s each on 16 vCPUs (AMD EPYC, Intel Xeon).", "HSE06 band edges of a bulk crystal in our DFT code, 2 runs (4 to 24 atoms): 14 to 20 s each on 16 vCPUs (AMD EPYC).", "r²SCAN+rVV10 relaxation of a slab in our DFT code, 3 runs (80 to 176 atoms): 89 to 1,985 s each on 16 vCPUs (AMD EPYC, Intel Xeon).", "r²SCAN+rVV10 single point of a slab in our DFT code (176 atoms): 356 s on 60 vCPUs (Intel Xeon).", "r²SCAN+rVV10 single point of a slab in our DFT code, 2 runs (80 to 96 atoms): 74 to 274 s each on 16 vCPUs (AMD EPYC, Intel Xeon)."]}